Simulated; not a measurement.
{"formula": "Ca3Ni8Au", "space_group": "R3m", "property": "orbital make-up of the electronic states", "method": {"name": "r²SCAN, with Löwdin's projections of the states", "program": "our DFT code", "known_error": "In our tests on 61 crystals, our DFT code and VASP agreed within 0.05 eV on a centre and 1 point on a share nine times in ten, but another choice of orbitals often changes a share by 10 to 60% of itself, and typically moves a centre by 0.1 eV, or by 0.3 for an early metal's d and 0.7 for a metal's p."}, "notes": ["Our DFT code projects the states on free atoms' orbitals, made orthogonal by Löwdin's method, and our own script averages over energy, so counts and shares are approximate.", "A shell's centre is the mean energy of the middle 80% of its filled states, over all its element's atoms, and its marks are the means around their 10% and 90% points. Its count includes its share of the bonds, so a formally empty shell has one too.", "Energies are from the Fermi level, and states are counted down to −12 eV. A shell may have gaps between its marks, so its centre is a mean and needn't be a level. Weight in a distant band can pull a mark far out, and the centre too.", "Densities of states are of both spins, and are converged to about 5%, except beside narrow peaks and in dips. Those at the Fermi level are averaged over about 0.1 eV, so beside a steep edge they take in its tail.", "The rest of the states lies in shells that aren't named, such as most elements' outer s, or in no orbital, as between the atoms. Most metals' empty p shells aren't projected on, so their neighbours' counts and shares take in part of that weight.", "The empty d shell of Ca is projected on for the shares, and not for the counts.", "The d shell of Ca is wide enough to take in part of the neighbours' states, so its weight at the Fermi level can be too high.", "These states are calculated without spin–orbit coupling, which would split Au 5d."], "caution": "The crystal's structure or ground state is in some doubt; see the notes after the results.", "structure": {"cell": {"a": 4.955, "c": 24.382}, "sites": [["Ca", "3a", 0, 0, 0], ["Ca", "3a", 0, 0, 0.1282], ["Ca", "3a", 0, 0, 0.5089], ["Ni", "3a", 0, 0, 0.316], ["Ni", "3a", 0, 0, 0.8163], ["Ni", "9b", 0.1686, 0.8314, 0.3977], ["Ni", "9b", 0.166, 0.834, 0.9011], ["Au", "3a", 0, 0, 0.6306]], "relaxed_in": "r²SCAN", "starting_structure": "a guess, made by putting other elements into a known structure and scaling its cell"}, "values": {"filled_shells": {"Ni 3d": {"electrons_per_atom": 9.0, "centre_eV": -1.64, "lower_mark_eV": -3.0, "upper_mark_eV": -0.5}, "Au 5d": {"electrons_per_atom": 9.8, "centre_eV": -4.56, "lower_mark_eV": -5.2, "upper_mark_eV": -2.3}}, "states_at_the_fermi_level_per_eV_per_atom": 0.71, "mean_states_per_eV_per_atom_in_ranges_from_the_fermi_level": {"−1.5 to 0 eV": 1.99, "−0.3 to 0 eV": 0.94, "0 to 0.3 eV": 0.66, "0 to 1.5 eV": 0.48}, "shares_at_the_fermi_level_percent": {"Ni 3d": 79, "Ca 3d": 6, "Au 5d": 1, "the rest": 14}, "states_at_the_fermi_level_per_eV_per_atom_of_its_element": {"Ca 3d": 0.18, "Ni 3d": 0.83, "Au 5d": 0.067}}, "ground_state": {"method": "r²SCAN", "program": "our DFT code", "energy_above_hull_meV_per_atom": 102, "magnetic_order": "ferromagnetic", "kind_of_order_is_decided_in_this_method": false}, "notes_on_the_results": {"notes": ["Within 1.5 eV of the Fermi level the density of states, per eV and atom and averaged over about 0.1 eV, is highest (3.21) at −1.00 eV. It stays above half of that from −2.78 to −0.43 eV, which reaches beyond those 1.5 eV. Within 1.5 eV of the Fermi level it is lowest (0.31) at +0.85 eV.", "The remaining notes are on the crystal's structure and ground state.", "The magnetic order is undecided, since the lowest states are too close to rank with confidence. DFT often gives a metal weak moments that the real one lacks, so this one's may not be real."]}, "run_times": {"this_property": ["Our DFT code, r²SCAN single point with density of states, 2 runs (12 atoms, 9×9×9 k-mesh, 16×16×16 k-mesh for the density of states, spin-polarised): 2.5 to 3.5 min each on 16 vCPUs (AMD EPYC).", "Of these, the runs added for the analysis of the shells (methods run: r²SCAN) used 41 vCPU-minutes.", "Of these, the runs added for the analysis of the Fermi level (methods run: r²SCAN) used 55 vCPU-minutes.", "A calculation may also rest on runs that weren't added for it."]}}